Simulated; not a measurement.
{"property": "ideal tensile strength", "host": "WC", "host_structure": "WC-type", "load": "tension along [0 0 0 1]", "hydrostatic_pressure_GPa": -2, "series": ["The ideal strength of WC-type WC in tension along [0 0 0 1], by pressure"], "definition": "The crystal is stretched along [0 0 0 1], which is z, with its atoms and the other five stresses relaxed. The x axis is along [2 -1 -1 0]. The pressure, which is negative in tension, is applied first and kept. Strains are from that state, and stresses are beyond it. The ideal strength is the first peak of the true stress against the engineering strain, along a path that keeps the cell's periodicity and the symmetry that the load leaves. It is an upper bound for a crystal with no defects, and real ones usually fail far below it.", "method": "r²SCAN, PBEsol and RPBE each relaxed the crystal and followed its own path, in VASP 6.6.1 (a patched build), in a cell of 2 atoms with 9,261 k-points and Methfessel–Paxton smearing of 0.2 eV. All values are from plane waves to 600 eV and the PAW datasets W_sv_GW and C_GW_new. Stresses were corrected for the basis's Pulay stress. An optimiser of ours relaxed whatever the load's symmetry leaves free, until what was left should change the stress by about 1% or 0.02 GPa, though a point, even the peak, can be some 6% high where the crystal is about to give way. The highest point was then nudged, within that symmetry, and relaxed again more tightly. A fall of under 2% or 0.12 GPa isn't counted as a peak. The peak is the highest calculated point, so its strain can be off by half a step, and its stress can be about 2% low. The runs had no spin, and at the highest stress a start from parallel moments found no lower state. r²SCAN's path was tested near its highest stress, and further back if it was unstable there. The test took the phonons by finite displacements (Phonopy), at the 16 wavevectors of a supercell of 32 atoms with 256 k-points, and long waves in every direction from the elastic constants under that stress. It misses instabilities at other wavevectors, and any that has healed by that strain. Wavevectors are in the conventional cell's reciprocal vectors. A long wave's stiffness isn't given where a phonon at Γ is imaginary. There is no spin–orbit coupling, zero-point motion or temperature.", "known_errors": "Values of this sort haven't been checked against measurements. In a sample of cases, a finer k-mesh with less smearing moved most peaks by under 1%, but several metals' by up to 7%. Where a curve pauses, the mesh can also decide whether that pause counts as the first peak, and so change the value severalfold. Single points in a second code, our DFT code, on the same structures gave most peak stresses within 2%, and all over 1 GPa within 6%. A metal's first slope is less certain than its peak. ", "peak_stress_GPa": {"r2SCAN": 110.0, "PBEsol": 107.7, "RPBE": 99.0}, "agreement": "The methods span 11 GPa, or 10% of their mean size.", "strain_at_the_peak_percent": {"r2SCAN": 27.5, "PBEsol": 27.5, "RPBE": 27.5}, "how_the_path_ends": {"r2SCAN, PBEsol and RPBE": "The stress passes through a smooth peak."}, "earlier_instability": "In r²SCAN the path becomes unstable at about 12.4% strain and 81.9 GPa, which is 74% of its highest stress, by a soft phonon at Γ. Beyond that the crystal would leave this path. It may fail there, or turn into a less symmetric form that carries more, which wasn't followed.", "unstrained_crystal": {"space_group": "P-6m2 (187)", "conventional_cell_to_which_the_indices_refer": {"r2SCAN": {"a_ang": 2.917, "c_ang": 2.84, "gamma": 120.0}, "PBEsol": {"a_ang": 2.905, "c_ang": 2.832, "gamma": 120.0}, "RPBE": {"a_ang": 2.939, "c_ang": 2.861, "gamma": 120.0}}, "structure_r2SCAN": {"cell_ang": [[2.917, 0.0, 0.0], [-1.459, 2.526, 0.0], [0.0, 0.0, 2.84]], "atoms_ang": ["W 0.000 0.000 0.000", "C 0.000 1.684 1.420"]}}, "path_r2SCAN": {"columns": ["strain_percent", "stress_GPa", "enthalpy_meV_per_atom", "volume_change_percent", "strain_along_x_percent", "strain_along_y_percent", "the_W–C_bond_that_stretches_most_ang"], "rows": ["0.0 | 0.03 | 0.0 | 0.0 | 0.0 | 0.0 | 2.203", "1.0 | 9.06 | 3.0 | 0.7 | -0.2 | -0.2 | 2.21", "2.5 | 21.8 | 18.1 | 1.7 | -0.4 | -0.4 | 2.221", "5.0 | 40.8 | 68.9 | 3.4 | -0.8 | -0.8 | 2.239", "7.5 | 57.1 | 147.5 | 5.1 | -1.1 | -1.1 | 2.259", "10.0 | 70.8 | 249.5 | 6.8 | -1.5 | -1.5 | 2.279", "12.5 | 82.5 | 370.9 | 8.6 | -1.8 | -1.8 | 2.3", "15.0 | 92.2 | 508.4 | 10.3 | -2.0 | -2.0 | 2.321", "17.5 | 99.9 | 658.6 | 12.1 | -2.3 | -2.3 | 2.343", "20.0 | 105.2 | 818.1 | 13.8 | -2.6 | -2.6 | 2.365", "22.5 | 108.3 | 982.9 | 15.3 | -3.0 | -3.0 | 2.386", "25.0 | 109.6 | 1149.7 | 16.6 | -3.4 | -3.4 | 2.407", "27.5 | 110.0 | 1316.5 | 18.0 | -3.8 | -3.8 | 2.429", "30.0 | 109.6 | 1481.8 | 19.3 | -4.2 | -4.2 | 2.451", "32.5 | 108.0 | 1644.4 | 20.7 | -4.6 | -4.6 | 2.474", "35.0 | 104.9 | 1801.9 | 21.8 | -5.0 | -5.0 | 2.497"]}, "tests_of_stability_r2SCAN": {"columns": ["strain_percent", "lowest_phonon", "stiffness_of_the_softest_long_wave_GPa"], "rows": ["10.0 | 3.12 THz at q = (0, 0, 0.25) | 191.6", "12.5 | 1.87i THz at Γ | –", "15.0 | 8.57i THz at Γ | –", "22.5 | 12.17i THz at Γ | –"]}, "path_PBEsol_strain_percent_and_stress_GPa": "0.0 0.02; 1.0 8.81; 2.5 21.2; 5.0 39.7; 7.5 55.4; 10.0 69.0; 12.5 80.5; 15.0 90.1; 17.5 97.6; 20.0 102.6; 22.5 105.4; 25.0 106.9; 27.5 107.7; 30.0 107.7; 32.5 106.4; 35.0 104.0", "path_RPBE_strain_percent_and_stress_GPa": "0.0 0.0; 1.0 8.25; 2.5 19.9; 5.0 37.2; 7.5 51.9; 10.0 64.4; 12.5 74.9; 15.0 83.7; 17.5 90.5; 20.0 95.0; 22.5 97.5; 25.0 98.7; 27.5 99.0; 30.0 98.6; 32.5 97.1; 35.0 94.4", "at_the_highest_stress_r2SCAN": {"space_group": "P-6m2 (187)", "stresses_xx_yy_zz_yz_xz_xy_GPa_tension_positive": [-0.04, -0.04, 110.0, 0.0, 0.0, 0.0], "bonds_in_the_cell_with_their_lengths_unstrained_and_here_ang": ["6 W–C: 2.20 to 2.43"], "structure": {"cell_ang": [[2.806, 0.0, 0.0], [-1.403, 2.43, 0.0], [0.0, 0.0, 3.62]], "atoms_ang": ["W 0.000 0.000 0.000", "C 0.000 1.620 1.810"]}}, "run_times": ["r²SCAN relaxation of the crystal, in VASP, 2 runs (2 atoms): 76 to 256 s each on 16 vCPUs (AMD EPYC).", "r²SCAN relaxations along the path, in VASP (2 atoms): 494 s on 16 vCPUs (Intel Xeon).", "r²SCAN single point at the peak, and a trial of moments, in VASP (2 atoms): 126 s on 16 vCPUs (AMD EPYC).", "r²SCAN phonons and stiffness of the unstrained crystal, in VASP (32 atoms): 1,684 s on 32 vCPUs (Intel Xeon).", "r²SCAN phonons and stiffness of the strained crystal, in VASP, 4 runs (32 atoms): 3,995 to 6,445 s each on 32 vCPUs (AMD EPYC).", "PBEsol relaxation of the crystal, in VASP (2 atoms): 68 s on 16 vCPUs (AMD EPYC).", "PBEsol relaxations along the path, in VASP (2 atoms): 340 s on 16 vCPUs (AMD EPYC).", "RPBE relaxation of the crystal, in VASP (2 atoms): 54 s on 16 vCPUs (AMD EPYC).", "RPBE relaxations along the path, in VASP (2 atoms): 343 s on 16 vCPUs (AMD EPYC)."]}